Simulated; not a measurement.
{"material": "Fm-3m PbSe(100) on Cm B₄C(010)", "family": "junctions of semiconductors and insulators", "design": {"substrate": "B4C", "film": "PbSe", "fit": 1}, "method": "One abrupt interface between two stoichiometric slabs in vacuum, at 0 K, with the film strained to the substrate. Indices are on the axes of each space group's standard setting. Each crystal was relaxed beforehand in r²SCAN+rVV10 in VASP. The learned potential PET-MAD ranked its faces and endings, and with D3 chose the arrangement, and but for magnetic metals and some other magnets set the film's thinning and inner displacements and each slab's far face, which DFT holds as they are. r²SCAN+rVV10 in our DFT code (PAW, 480 eV, dipole correction) relaxed up to 6 Å on each side of the interface, and the same atoms of each slab alone, for up to three pairs of endings. The values are those of the pair with the highest work of separation less the cost of its two cuts, which is the potential's less what the bare slabs gain in DFT. That pair's bare substrate is then looked up in a table, made once beforehand, of the slabs that this library's calculations relaxed for the same cut of that face. The lowest in the same cell and on the same k-mesh is taken, unless one on another mesh, or in a smaller cell that tiles this one, is clearly lower. Any with more paired anions is passed over. The table's slab is run as it stands, in this cell and on this k-mesh, and here it's 0.14 J/m² lower than the search's own. So the work of separation, the substrate's bare levels and the dipole are that slab's. The bare film is the search's own, and may not be its lowest. The field that carries the joined cell's band edges to the interface is still fitted with the search's own slab. Band edges are those of the unstrained bulk crystals in HSE06, plus any spin–orbit shift, lined up by the atoms' potentials in each slab's middle, and followed to the interface along any field there. The spin–orbit shifts of PbSe are HSE06's own, on that build. They're how far the whole zone's edges move, against the mean potential, when the coupling is turned on.", "check_against_measurements": {"summary": "The valence offsets were compared with published measurements on 103 pairs, whatever face was measured, and the conduction offsets on 40, many of them derived from measured gaps. They were 0.91 and 0.93 eV off (root mean square). Half of the valence offsets were within 0.38 eV, but 19 missed by over 1 eV, and the worst by 3.9 eV. Sorted afterwards, those with a face that is said to be made neutral by a partly filled plane, or with a warning of a field, did no better than predicting no change, and those with a gap of over 6 eV were about 1.2 eV off. The work and the dipole are unchecked. About a fifth of the library was added after this comparison: most of its magnets, ordered alloys and semimetals, every crystal of over 24 atoms, and those with Pr, Nd or a noble gas.", "properties": {"valence offset": {"bar": "missed, with a mean error in a change of 0.92 eV, against a bar of 0.35 and 1.76 for predicting no change", "least_change_taken_as_resolved": "0.95 eV"}, "conduction offset": {"bar": "missed, with a mean error in a change of 0.70 eV, against a bar of 0.35 and 1.42 for predicting no change", "least_change_taken_as_resolved": "0.95 eV"}}}, "known_limit": "Our DFT code often warns that a k-mesh, which is shifted off Γ, lacks the crystal's symmetry. For 107 bulk crystals with that warning, the HSE06 gaps were within 0.1 eV of VASP's. Its effect on the slabs is untested.", "warnings": ["B₄C is a small ordered cell, which stands for a crystal whose mixed atoms are usually disordered. Its gap and band edges may differ from a random one's by a few tenths of an eV.", "Real boron carbide's gap is much narrower than any ordered cell's.", "Nothing tests how far the two crystals would react in time, or whether this interface could be grown. Other faces, endings or oxygen contents can give very different values."], "caution": "Some of these results are doubtful; see the notes after them.", "substrate": {"formula": "B4C", "space_group": "Cm", "lattice_lengths_A": [8.747, 5.592, 5.041], "face": "(010)", "cells_in_the_ending": 1, "outer_planes_before_relaxing": "B₂, B₂ at 0.5 Å, B₄C₃ at 1.4 Å, B₂ at 2.3 Å", "on_the_relaxed_bare_face": "each element's outermost atom lies at a depth of 0.0 Å for B and 1.3 Å for C", "hse06_gap_eV": 3.78, "r2scan_rvv10_gap_without_spin_orbit_coupling_eV": 3.19, "spin_orbit_coupling_included": false, "bare_ionisation_energy_eV": 6.52, "bare_electron_affinity_eV": 2.73}, "film": {"formula": "PbSe", "space_group": "Fm-3m", "lattice_lengths_A": [6.145, 6.145, 6.145], "face": "(100)", "cells_in_the_ending": 1, "outer_planes_before_relaxing": "PbSe, PbSe at 3.1 Å", "on_the_relaxed_bare_face": "each element's outermost atom lies at a depth of 0.0 Å for Se and 0.0 Å for Pb", "note": "The lattice lengths are the unstrained crystal's, and the bare levels the strained film's.", "hse06_gap_eV": 0.15, "r2scan_rvv10_gap_without_spin_orbit_coupling_eV": 0.57, "spin_orbit_coupling_included": true, "bare_ionisation_energy_eV": 4.49, "bare_electron_affinity_eV": 4.34}, "fit": "4 cells of PbSe(100) on 2 of B₄C(010), with [01-1] along [100], in 77.3 Å² and 244 atoms; the film is strained by +4.0% and −1.6% in the plane and −0.1% along its normal", "values": {"valence_offset_eV": 1.49, "conduction_offset_eV": -2.14, "work_of_separation_J_per_m2": 2.08, "shortest_distance_across_A": 2.01, "interface_dipole_eV": -0.53, "alignment": "straddling (type I), with the lower conduction edge in PbSe and the higher valence edge in PbSe"}, "standard_errors": {}, "definitions": {"valence_offset_eV": "The film's valence edge less the substrate's.", "conduction_offset_eV": "The film's conduction edge less the substrate's.", "work_of_separation_J_per_m2": "The energy to part the interface into two relaxed slabs, with the film still strained.", "shortest_distance_across_A": "The shortest distance between an atom of the substrate and one of the film.", "interface_dipole_eV": "How far joining raises the film's levels against the substrate's, from where a common vacuum level puts them."}, "search": ["the learned potential PET-MAD, with D3's dispersion, relaxed 32 placings of 2 pairs of endings, and has a work of separation of 2.23 J/m² for this one, against its own bare slabs", "B₄C ends, before relaxing and in one cell of its face, in B₂, B₂ at 0.5 Å, B₄C₃ at 1.4 Å, B₂ at 2.3 Å", "PbSe ends, before relaxing and in one cell of its face, in PbSe, PbSe at 3.1 Å"], "other_endings": ["with B₄C ending in B, B₂ at 0.5 Å, B at 1.0 Å, B₄C₃ at 1.9 Å (the cut goes through a plane of B₂, and leaves it partly filled, with B), the search's own cells rank 1.39 J/m² behind in the same DFT, and that pair was taken no further"], "bonding": "shortest distance across 2.01 Å (Se–B, the film's atom first); contacts within 1.17 times their covalent radii and 0.7 Å of both atoms' shortest: Se–B 6.5 per nm² at 2.01–2.07 Å, Pb–C 1.3 per nm² at 2.28 Å, Pb–B 6.5 per nm² at 2.37–2.62 Å", "structure": {"cell_A": [[-4.211, 7.666, 0.0], [-5.872, -7.666, 0.0], [0.0, 0.0, 53.76]], "symbols": "B B B B B B B B C C C B B B B B B B B B B B B C C C B B B B B B B B B B B B C C C B B B B B B B B B B B B C C C B B B B B B B B B B B B C C C B B B B B B B B B B B B C C C B B B B B B B B B B B B C C C B B B B B B B B B B B B C C C B B B B B B B B B B B B C C C B B B B B B B B B B B B C C C B B B B B B B B B B B B C C C B B B B B B B B B B B B C C C B B B B Pb Se Pb Se Pb Se Pb Se Pb Se Pb Se Pb Se Pb Se Pb Se Pb Se Pb Se Pb Se Pb Se Pb Se Pb Se Pb Se Pb Se Pb Se Pb Se Pb Se Pb Se Pb Se Pb Se Pb Se Pb Se Pb Se Pb Se Pb Se Pb Se Pb Se Pb Se Pb Se", "substrate_atoms": 180, "positions_from_the_learned_potential_A": [[-7.91, -2.79, 6.97], [-6.5, -1.96, 6.96], [-6.5, -3.5, 7.5], [-7.9, -1.26, 7.51], [-2.15, 3.76, 8.27], [-5.41, -2.39, 8.29], [-6.35, -0.84, 8.26], [-1.74, 1.48, 8.03], [-2.98, 5.3, 8.3], [-0.73, 0.56, 8.39], [-2.77, 2.39, 8.38], [-7.94, -1.08, 9.22], [-6.45, -3.66, 9.22], [-5.83, -6.65, 9.64], [-3.51, 1.91, 9.64], [-6.44, -1.91, 9.71], [-7.95, -2.82, 9.72], [-3.52, 0.2, 10.19], [-5.84, -4.94, 10.19], [-5.05, 0.01, 11.08], [-2.5, 1.41, 11.08], [-3.47, 2.93, 11.08], [-3.87, 5.32, 11.13], [-0.86, 1.5, 11.09], [-2.79, 4.38, 11.08], [-5.77, -1.41, 11.08], [-5.84, -4.93, 11.98], [-3.51, 0.19, 11.99], [-7.94, -2.82, 12.44], [-6.44, -1.91, 12.45], [-3.51, 1.92, 12.5], [-5.83, -6.65, 12.52], [-6.45, -3.64, 12.97], [-7.95, -1.1, 12.98], [-2.11, 3.83, 13.88], [-5.44, -2.41, 13.88], [-6.41, -0.89, 13.88], [-1.78, 1.49, 13.88], [-2.96, 5.34, 13.88], [-0.69, 0.56, 13.88], [-2.85, 2.44, 13.88], [-7.95, -1.1, 14.78], [-6.45, -3.64, 14.79], [-5.83, -6.65, 15.24], [-3.51, 1.92, 15.25], [-6.44, -1.91, 15.3], [-7.94, -2.82, 15.31], [-3.51, 0.19, 15.76], [-5.84, -4.93, 15.77], [-5.04, -0.0, 16.67], [-2.51, 1.42, 16.67], [-3.47, 2.94, 16.67], [-3.89, 5.32, 16.67], [-0.86, 1.51, 16.67], [-2.8, 4.39, 16.67], [-5.78, -1.4, 16.67], [-5.84, -4.93, 17.57], [-3.51, 0.19, 17.58], [-7.94, -2.82, 18.03], [-6.44, -1.91, 18.05], [-3.51, 1.92, 18.1], [-5.83, -6.65, 18.11], [-6.45, -3.64, 18.56], [-7.95, -1.1, 18.57], [-2.12, 3.83, 19.47], [-5.44, -2.42, 19.47], [-6.41, -0.91, 19.47], [-1.75, 1.48, 19.42], [-2.97, 5.33, 19.46], [-0.67, 0.55, 19.46], [-2.83, 2.42, 19.46], [-7.96, -1.11, 20.36], [-6.47, -3.64, 20.37], [-5.83, -6.65, 20.8], [-3.5, 1.9, 20.83], [-6.47, -1.92, 20.89], [-8.0, -2.81, 20.9], [-3.52, 0.16, 21.36], [-5.83, -4.93, 21.32], [-5.08, -0.02, 22.29], [-2.5, 1.39, 22.24], [-3.43, 2.91, 22.23], [-4.07, 5.16, 22.78], [-0.87, 1.49, 22.2], [-2.87, 4.38, 22.22], [-5.77, -1.42, 22.21], [-5.84, -5.01, 23.05], [-3.5, 0.2, 23.14], [-3.46, 1.85, 23.67], [-5.9, -6.59, 23.66], [-2.87, -2.79, 6.97], [-5.67, 5.7, 6.96], [-5.67, 4.17, 7.5], [-2.86, -1.26, 7.51], [-7.19, 3.76, 8.27], [-4.58, 5.27, 8.29], [-1.31, -0.84, 8.26], [-6.78, 1.48, 8.03], [-3.81, -2.36, 8.3], [-5.77, 0.56, 8.39], [-7.81, 2.39, 8.38], [-2.9, -1.08, 9.22], [-5.62, 4.01, 9.22], [-5.0, 1.02, 9.64], [-8.55, 1.91, 9.64], [-5.61, 5.76, 9.71], [-2.91, -2.82, 9.72], [-8.56, 0.2, 10.19], [-5.0, 2.72, 10.19], [-5.88, -7.66, 11.08], [-7.54, 1.41, 11.08], [-4.3, -4.74, 11.08], [-4.7, -2.35, 11.13], [-5.9, 1.5, 11.09], [-3.62, -3.28, 11.08], [-4.94, 6.26, 11.08], [-5.01, 2.73, 11.98], [-8.55, 0.19, 11.99], [-2.9, -2.82, 12.44], [-5.61, 5.76, 12.45], [-8.55, 1.92, 12.5], [-5.0, 1.02, 12.52], [-5.62, 4.02, 12.97], [-2.91, -1.1, 12.98], [-7.15, 3.83, 13.88], [-4.61, 5.25, 13.88], [-1.37, -0.89, 13.88], [-6.82, 1.49, 13.88], [-3.79, -2.33, 13.88], [-5.73, 0.56, 13.88], [-7.89, 2.44, 13.88], [-2.91, -1.1, 14.78], [-5.62, 4.02, 14.79], [-5.0, 1.02, 15.24], [-8.55, 1.92, 15.25], [-5.61, 5.76, 15.3], [-2.9, -2.82, 15.31], [-8.55, 0.19, 15.76], [-5.01, 2.73, 15.77], [-4.21, 7.66, 16.67], [-7.55, 1.42, 16.67], [-4.3, -4.73, 16.67], [-4.72, -2.35, 16.67], [-5.9, 1.51, 16.67], [-3.63, -3.28, 16.67], [-4.95, 6.27, 16.67], [-5.01, 2.73, 17.57], [-8.55, 0.19, 17.58], [-2.9, -2.82, 18.03], [-5.61, 5.76, 18.05], [-8.55, 1.92, 18.1], [-5.0, 1.02, 18.11], [-5.62, 4.02, 18.56], [-2.91, -1.1, 18.57], [-7.14, 3.84, 19.47], [-4.6, 5.24, 19.46], [-1.36, -0.9, 19.46], [-6.79, 1.49, 19.43], [-3.79, -2.34, 19.46], [-5.72, 0.54, 19.47], [-7.86, 2.42, 19.47], [-2.9, -1.1, 20.36], [-5.6, 4.02, 20.38], [-5.01, 1.01, 20.83], [-8.53, 1.91, 20.84], [-5.58, 5.76, 20.9], [-2.87, -2.81, 20.91], [-8.55, 0.17, 21.37], [-4.99, 2.72, 21.35], [-5.88, -7.65, 22.26], [-7.54, 1.43, 22.3], [-4.28, -4.72, 22.26], [-4.7, -2.32, 22.29], [-5.9, 1.5, 22.28], [-3.69, -3.29, 22.14], [-4.77, 6.28, 22.1], [-4.95, 2.64, 23.12], [-8.59, 0.29, 23.18], [-4.37, -5.7, 23.71], [-4.98, 1.0, 23.68], [-5.15, -4.02, 46.77], [-6.02, 2.63, 46.8], [-6.13, 2.65, 43.89], [-4.94, -4.06, 43.89], [-5.0, -4.05, 40.71], [-6.16, 2.66, 40.71], [-6.16, 2.66, 37.64], [-5.0, -4.05, 37.64], [-5.0, -4.05, 34.57], [-6.16, 2.66, 34.57], [-6.16, 2.66, 31.5], [-5.0, -4.05, 31.5], [-5.13, -4.03, 28.44], [-6.05, 2.65, 28.6], [-5.99, 0.58, 25.8], [-7.92, 2.52, 25.51], [-7.25, -0.18, 46.77], [-3.91, -1.21, 46.8], [-4.03, -1.18, 43.89], [-7.04, -0.23, 43.89], [-7.1, -0.21, 40.71], [-4.05, -1.17, 40.71], [-4.05, -1.17, 37.64], [-7.1, -0.21, 37.64], [-7.1, -0.21, 34.57], [-4.05, -1.17, 34.57], [-4.05, -1.17, 31.5], [-7.1, -0.21, 31.5], [-7.36, -0.22, 28.59], [-3.93, -1.21, 28.5], [-3.47, -2.06, 24.59], [-8.22, -0.92, 24.78], [-3.26, 1.73, 46.77], [-5.8, -6.96, 46.8], [-5.91, -6.93, 43.89], [-3.05, 1.69, 43.89], [-3.11, 1.7, 40.71], [-5.94, -6.92, 40.71], [-5.94, -6.92, 37.64], [-3.11, 1.7, 37.64], [-3.11, 1.7, 34.57], [-5.94, -6.92, 34.57], [-5.94, -6.92, 31.5], [-3.11, 1.7, 31.5], [-3.28, 1.76, 28.54], [-5.91, -6.93, 28.48], [-1.24, 0.15, 25.46], [-2.75, 2.49, 25.47], [-5.37, 5.57, 46.77], [-7.9, -3.12, 46.8], [-8.02, -3.1, 43.89], [-5.16, 5.52, 43.89], [-5.22, 5.54, 40.71], [-8.04, -3.09, 40.71], [-8.04, -3.09, 37.64], [-5.22, 5.54, 37.64], [-5.22, 5.54, 34.57], [-8.04, -3.09, 34.57], [-8.04, -3.09, 31.5], [-5.22, 5.54, 31.5], [-5.41, 5.54, 28.51], [-7.91, -3.11, 28.54], [-7.04, -3.14, 23.77], [-5.18, 4.3, 24.26]], "relaxed_positions_A": [[-7.91, -2.79, 6.97], [-6.5, -1.96, 6.96], [-6.5, -3.5, 7.5], [-7.9, -1.26, 7.51], [-2.15, 3.76, 8.27], [-5.41, -2.39, 8.29], [-6.35, -0.84, 8.26], [-1.74, 1.48, 8.03], [-2.98, 5.3, 8.3], [-0.73, 0.56, 8.39], [-2.77, 2.39, 8.38], [-7.94, -1.08, 9.22], [-6.45, -3.66, 9.22], [-5.83, -6.65, 9.64], [-3.51, 1.91, 9.64], [-6.44, -1.91, 9.71], [-7.95, -2.82, 9.72], [-3.52, 0.2, 10.19], [-5.84, -4.94, 10.19], [-5.05, 0.01, 11.08], [-2.5, 1.41, 11.08], [-3.47, 2.93, 11.08], [-3.87, 5.32, 11.13], [-0.86, 1.5, 11.09], [-2.79, 4.38, 11.08], [-5.77, -1.41, 11.08], [-5.84, -4.93, 11.98], [-3.51, 0.19, 11.99], [-7.94, -2.82, 12.44], [-6.44, -1.91, 12.45], [-3.51, 1.92, 12.5], [-5.83, -6.65, 12.52], [-6.45, -3.64, 12.97], [-7.95, -1.1, 12.98], [-2.11, 3.83, 13.88], [-5.44, -2.41, 13.88], [-6.41, -0.89, 13.88], [-1.78, 1.49, 13.88], [-2.96, 5.34, 13.88], [-0.69, 0.56, 13.88], [-2.85, 2.44, 13.88], [-7.95, -1.1, 14.78], [-6.45, -3.64, 14.79], [-5.83, -6.65, 15.24], [-3.51, 1.92, 15.25], [-6.44, -1.91, 15.3], [-7.94, -2.82, 15.31], [-3.51, 0.19, 15.76], [-5.84, -4.93, 15.77], [-5.04, -0.0, 16.67], [-2.51, 1.42, 16.67], [-3.47, 2.94, 16.67], [-3.89, 5.32, 16.67], [-0.86, 1.51, 16.67], [-2.8, 4.39, 16.67], [-5.78, -1.4, 16.67], [-5.84, -4.93, 17.57], [-3.51, 0.19, 17.58], [-7.94, -2.82, 18.03], [-6.44, -1.91, 18.05], [-3.51, 1.92, 18.1], [-5.83, -6.65, 18.11], [-6.45, -3.64, 18.56], [-7.95, -1.1, 18.57], [-2.11, 3.84, 19.47], [-5.45, -2.42, 19.47], [-6.42, -0.9, 19.47], [-1.77, 1.49, 19.46], [-2.97, 5.34, 19.46], [-0.68, 0.55, 19.47], [-2.84, 2.43, 19.46], [-7.95, -1.11, 20.37], [-6.47, -3.64, 20.37], [-5.81, -6.65, 20.82], [-3.49, 1.9, 20.83], [-6.46, -1.92, 20.89], [-8.0, -2.8, 20.91], [-3.51, 0.17, 21.35], [-5.83, -4.93, 21.33], [-5.08, -0.05, 22.3], [-2.48, 1.4, 22.24], [-3.42, 2.92, 22.25], [-4.06, 5.16, 22.81], [-0.84, 1.48, 22.21], [-2.87, 4.4, 22.23], [-5.8, -1.43, 22.24], [-5.83, -5.02, 23.08], [-3.47, 0.2, 23.12], [-3.44, 1.85, 23.69], [-5.87, -6.61, 23.69], [-2.87, -2.79, 6.97], [-5.67, 5.7, 6.96], [-5.67, 4.17, 7.5], [-2.86, -1.26, 7.51], [-7.19, 3.76, 8.27], [-4.58, 5.27, 8.29], [-1.31, -0.84, 8.26], [-6.78, 1.48, 8.03], [-3.81, -2.36, 8.3], [-5.77, 0.56, 8.39], [-7.81, 2.39, 8.38], [-2.9, -1.08, 9.22], [-5.62, 4.01, 9.22], [-5.0, 1.02, 9.64], [-8.55, 1.91, 9.64], [-5.61, 5.76, 9.71], [-2.91, -2.82, 9.72], [-8.56, 0.2, 10.19], [-5.0, 2.72, 10.19], [-5.88, -7.66, 11.08], [-7.54, 1.41, 11.08], [-4.3, -4.74, 11.08], [-4.7, -2.35, 11.13], [-5.9, 1.5, 11.09], [-3.62, -3.28, 11.08], [-4.94, 6.26, 11.08], [-5.01, 2.73, 11.98], [-8.55, 0.19, 11.99], [-2.9, -2.82, 12.44], [-5.61, 5.76, 12.45], [-8.55, 1.92, 12.5], [-5.0, 1.02, 12.52], [-5.62, 4.02, 12.97], [-2.91, -1.1, 12.98], [-7.15, 3.83, 13.88], [-4.61, 5.25, 13.88], [-1.37, -0.89, 13.88], [-6.82, 1.49, 13.88], [-3.79, -2.33, 13.88], [-5.73, 0.56, 13.88], [-7.89, 2.44, 13.88], [-2.91, -1.1, 14.78], [-5.62, 4.02, 14.79], [-5.0, 1.02, 15.24], [-8.55, 1.92, 15.25], [-5.61, 5.76, 15.3], [-2.9, -2.82, 15.31], [-8.55, 0.19, 15.76], [-5.01, 2.73, 15.77], [-4.21, 7.66, 16.67], [-7.55, 1.42, 16.67], [-4.3, -4.73, 16.67], [-4.72, -2.35, 16.67], [-5.9, 1.51, 16.67], [-3.63, -3.28, 16.67], [-4.95, 6.27, 16.67], [-5.01, 2.73, 17.57], [-8.55, 0.19, 17.58], [-2.9, -2.82, 18.03], [-5.61, 5.76, 18.05], [-8.55, 1.92, 18.1], [-5.0, 1.02, 18.11], [-5.62, 4.02, 18.56], [-2.91, -1.1, 18.57], [-7.14, 3.84, 19.48], [-4.61, 5.25, 19.47], [-1.37, -0.89, 19.47], [-6.81, 1.49, 19.46], [-3.79, -2.32, 19.47], [-5.73, 0.55, 19.47], [-7.88, 2.43, 19.48], [-2.9, -1.11, 20.36], [-5.6, 4.02, 20.38], [-5.0, 0.99, 20.83], [-8.52, 1.92, 20.86], [-5.59, 5.76, 20.9], [-2.88, -2.83, 20.93], [-8.53, 0.17, 21.4], [-4.99, 2.72, 21.35], [-5.87, -7.67, 22.29], [-7.53, 1.44, 22.32], [-4.28, -4.7, 22.29], [-4.72, -2.33, 22.29], [-5.88, 1.5, 22.28], [-3.67, -3.27, 22.19], [-4.81, 6.26, 22.15], [-4.93, 2.65, 23.13], [-8.57, 0.28, 23.22], [-4.34, -5.71, 23.73], [-4.98, 1.0, 23.69], [-5.15, -3.98, 46.79], [-6.02, 2.66, 46.82], [-6.14, 2.69, 43.92], [-4.94, -4.02, 43.91], [-5.0, -4.01, 40.73], [-6.16, 2.7, 40.73], [-6.16, 2.7, 37.66], [-5.0, -4.01, 37.66], [-5.0, -4.01, 34.59], [-6.16, 2.7, 34.59], [-6.16, 2.7, 31.52], [-5.0, -4.01, 31.52], [-5.12, -3.97, 28.52], [-6.1, 2.69, 28.63], [-5.89, 0.62, 25.84], [-7.87, 2.56, 25.52], [-7.26, -0.15, 46.79], [-3.92, -1.17, 46.82], [-4.03, -1.15, 43.92], [-7.05, -0.19, 43.91], [-7.11, -0.18, 40.73], [-4.06, -1.13, 40.73], [-4.06, -1.13, 37.66], [-7.11, -0.18, 37.66], [-7.11, -0.18, 34.59], [-4.06, -1.13, 34.59], [-4.06, -1.13, 31.52], [-7.11, -0.18, 31.52], [-7.38, -0.18, 28.61], [-3.96, -1.18, 28.55], [-3.39, -2.01, 24.53], [-8.13, -0.91, 24.87], [-3.27, 1.77, 46.79], [-5.8, -6.92, 46.82], [-5.92, -6.89, 43.92], [-3.06, 1.72, 43.91], [-3.12, 1.74, 40.73], [-5.94, -6.88, 40.73], [-5.94, -6.88, 37.66], [-3.12, 1.74, 37.66], [-3.12, 1.74, 34.59], [-5.94, -6.88, 34.59], [-5.94, -6.88, 31.52], [-3.12, 1.74, 31.52], [-3.3, 1.8, 28.59], [-5.98, -6.89, 28.44], [-1.18, 0.21, 25.6], [-2.74, 2.51, 25.49], [-5.37, 5.6, 46.79], [-7.91, -3.09, 46.82], [-8.02, -3.06, 43.92], [-5.16, 5.56, 43.91], [-5.22, 5.57, 40.73], [-8.05, -3.05, 40.73], [-8.05, -3.05, 37.66], [-5.22, 5.57, 37.66], [-5.22, 5.57, 34.59], [-8.05, -3.05, 34.59], [-8.05, -3.05, 31.52], [-5.22, 5.57, 31.52], [-5.42, 5.55, 28.57], [-7.93, -3.08, 28.54], [-7.06, -3.11, 23.77], [-5.14, 4.31, 24.32]], "largest_force_eV_per_A": 0.065}, "notes_on_the_results": {"warnings": ["Alone, the slab of B₄C has states deep in its gap, as a face that isn't fully reconstructed does. Its bare levels, the dipole and the work may therefore be far from a real surface's, and so may the line-up where the crystals hardly bond.", "Spin–orbit coupling may close or invert PbSe's gap, so its edges may be out by a few tenths of an eV.", "The joined cell has next to no gap in r²SCAN, so the offsets depend on how the states there are filled.", "The joined cell has rearranged, moving an atom of Pb in PbSe by 2.1 Å, and another search could end elsewhere.", "The crystals have begun to react or mix, and the values include that. These atoms have lost at least half of their shortest bonds to their own crystal, and are bonded to the other: 1 Pb of PbSe (from Se to B), 1 Pb of PbSe (from Se to C) and 1 Se of PbSe (from Pb to B).", "Alone, the slab of B₄C has rearranged, moving an atom of B by 2.0 Å. Its bare levels are that slab's, and the work is measured against it.", "The method joins the film to the table's slab again only where under 0.5 J/m² of work is left, so this joined cell is the search's own, and may not be the lowest. A lower one would have a higher work, and could have another line-up and dipole.", "The comparison with measurements had each search's own bare slabs and joined cell, so it doesn't test a work that is found this way.", "The comparison with measurements had no search of the whole zone, and took every spin–orbit shift from r²SCAN, so it doesn't test how the edges of PbSe are found here."]}, "run_times": ["structure search with the learned potential PET-MAD and D3 (244 atoms): 1,118 s on 16 vCPUs (AMD EPYC).", "r²SCAN+rVV10 potentials and edges of a bulk crystal in our DFT code, 2 runs (2 to 15 atoms): 4 to 5 s each on 16 vCPUs (AMD EPYC).", "HSE06 band edges of a bulk crystal in our DFT code, 2 runs (2 to 15 atoms): 6 s each on 16 vCPUs (AMD EPYC).", "r²SCAN+rVV10 relaxation of a slab in our DFT code, 5 runs (64 to 244 atoms): 35 to 1,676 s each on 16 vCPUs (AMD EPYC).", "r²SCAN+rVV10 single point of a slab in our DFT code, 5 runs (64 to 244 atoms): 71 to 660 s each on 16 vCPUs (AMD EPYC).", "r²SCAN+rVV10 single point of the table's slab in our DFT code (180 atoms): 82 s on 16 vCPUs (Intel Xeon).", "HSE06 band edges of B₄C, at listed points and over the zone, in our DFT code (15 atoms): 14 s on 16 vCPUs (AMD EPYC).", "HSE06 band edges of PbSe, at listed points and over the zone, in our DFT code (2 atoms): 9 s on 16 vCPUs (Intel Xeon).", "HSE06 band edges of PbSe over the zone, without and with spin–orbit coupling, each started from r²SCAN, in our DFT code (2 atoms): 41 s on 16 vCPUs (Intel Xeon)."]}